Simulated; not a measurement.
{"formula": "TiRuC", "space_group": "P-62m", "property": "orbital make-up of the electronic states", "method": {"name": "r²SCAN, with Löwdin's projections of the states", "program": "our DFT code", "known_error": "In our tests on 61 crystals, our DFT code and VASP agreed within 0.05 eV on a centre and 1 point on a share nine times in ten, but another choice of orbitals often changes a share by 10 to 60% of itself, and typically moves a centre by 0.1 eV, or by 0.3 for an early metal's d and 0.7 for a metal's p."}, "notes": ["Our DFT code projects the states on free atoms' orbitals, made orthogonal by Löwdin's method, and our own script averages over energy, so counts and shares are approximate.", "A shell's centre is the mean energy of the middle 80% of its filled states, over all its element's atoms, and its marks are the means around their 10% and 90% points. Its count includes its share of the bonds, so a formally empty shell has one too.", "Energies are from the Fermi level, and states are counted down to −12 eV, or −17 for Ti 3d and C 2p. A shell may have gaps between its marks, so its centre is a mean and needn't be a level. Weight in a distant band can pull a mark far out, and the centre too.", "Densities of states are of both spins, and are converged to about 5%, except beside narrow peaks and in dips. Those at the Fermi level are averaged over about 0.1 eV, so beside a steep edge they take in its tail.", "The rest of the states lies in shells that aren't named, such as most elements' outer s, or in no orbital, as between the atoms. Most metals' empty p shells aren't projected on, so their neighbours' counts and shares take in part of that weight."], "caution": "The crystal's structure or ground state is in some doubt; see the notes after the results.", "structure": {"cell": {"a": 6.038, "c": 3.13}, "sites": [["Ti", "3f", 0.4131, 0, 0], ["Ru", "3g", 0.7523, 0, 0.5], ["C", "1a", 0, 0, 0], ["C", "2d", "1/3", "2/3", 0.5]], "relaxed_in": "r²SCAN", "starting_structure": "a guess, made by putting other elements into a known structure and scaling its cell"}, "values": {"filled_shells": {"Ti 3d": {"electrons_per_atom": 2.8, "centre_eV": -3.24, "lower_mark_eV": -7.2, "upper_mark_eV": -0.8}, "Ru 4d": {"electrons_per_atom": 7.0, "centre_eV": -3.85, "lower_mark_eV": -6.8, "upper_mark_eV": -1.6}, "C 2p": {"electrons_per_atom": 3.4, "centre_eV": -4.9, "lower_mark_eV": -7.3, "upper_mark_eV": -1.9}}, "states_at_the_fermi_level_per_eV_per_atom": 0.6, "mean_states_per_eV_per_atom_in_ranges_from_the_fermi_level": {"−1.5 to 0 eV": 0.28, "−0.3 to 0 eV": 0.44, "0 to 0.3 eV": 0.65, "0 to 1.5 eV": 0.75}, "shares_at_the_fermi_level_percent": {"Ti 3d": 47, "Ru 4d": 39, "C 2p": 9, "the rest": 6}, "states_at_the_fermi_level_per_eV_per_atom_of_its_element": {"Ti 3d": 0.84, "Ru 4d": 0.69, "C 2p": 0.16}}, "ground_state": {"method": "r²SCAN", "program": "our DFT code", "energy_above_hull_meV_per_atom": 328, "magnetic_order": "ferromagnetic", "kind_of_order_is_decided_in_this_method": false}, "notes_on_the_results": {"notes": ["Within 1.5 eV of the Fermi level the density of states, per eV and atom and averaged over about 0.1 eV, is highest (1.13) at the upper end of that range. Within 1.5 eV of the Fermi level it is lowest (0.16) at −0.55 eV.", "The remaining notes are on the crystal's structure and ground state.", "The magnetic order is undecided, since the lowest states are too close to rank with confidence. DFT often gives a metal weak moments that the real one lacks, so this one's may not be real."]}, "run_times": {"this_property": ["Our DFT code, r²SCAN single point with density of states, 2 runs (9 atoms, 3,549-point k-mesh for the density of states, spin-polarised): 39 s (539 k-points) and 54 s (1,700 k-points) on 16 vCPUs (AMD EPYC)."]}}